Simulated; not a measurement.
{"material": "amorphous Si₆₈Al₂₁Ta₁₁ oxide", "family": "silicate, aluminate and oxynitride glasses", "design": {"Al": 21, "Mg": 0, "Sr": 0, "La": 0, "Y": 0, "Sc": 0, "Ta": 11, "Ti": 0, "nitrogen": 0}, "nominal_atomic_percent": {"Si": 23.05, "Al": 7.12, "Ta": 3.73, "O": 66.1}, "method": "One small cell of this glass, which a learned potential quenched from the melt. r²SCAN in the DFT code relaxed the atoms without spin, in a cell whose volume the potential had set, and HSE06 was run on the result. A gap lies between a cell's highest filled and lowest empty levels at Γ, so tail and defect states count. The formation energy is from the elements' crystals and O₂ and N₂ molecules, with no correction. The quench is many orders of magnitude faster than any real melt's, and the glass has no hydrogen or pores, so a deposited film may be denser or lighter. This composition may crystallise or unmix when it is really melted.", "check_against_measurements": "None of these values has been checked against measurements.", "atoms_in_the_cell": {"Al": 5, "O": 51, "Si": 18, "Ta": 3}, "shows_crystalline_order": false, "formation_energy_ev_per_atom": -2.954, "r2scan_gap_ev": 4.35, "hse06_gap_ev": 5.549, "relaxation": {"converged": true, "steps": 9, "energy_change_ev": -0.134, "largest_force_left_ev_per_angstrom": 0.028}, "structure_from_the_learned_potential": {"cubic_cell_side_angstrom": 10.546, "positions_angstrom": {"Al": [[3.231, 1.496, 9.968], [5.068, 4.024, 9.17], [6.531, 5.904, 3.884], [4.172, 6.645, 8.278], [8.258, 2.457, 5.489]], "O": [[1.663, 6.803, 0.14], [9.738, 6.519, 1.197], [10.41, 5.11, 3.317], [9.266, 0.731, 0.167], [8.122, 6.413, 3.418], [9.69, 10.201, 2.558], [7.452, 2.675, 0.728], [5.627, 9.728, 8.443], [8.353, 9.113, 7.378], [3.728, 10.453, 10.174], [5.479, 8.588, 0.324], [5.266, 3.022, 5.0], [5.874, 7.018, 7.836], [1.921, 5.025, 5.052], [5.366, 2.165, 2.349], [6.068, 9.01, 5.463], [3.646, 8.082, 9.032], [4.831, 2.57, 10.262], [9.634, 9.463, 5.141], [9.767, 3.295, 5.343], [3.762, 5.309, 9.557], [10.124, 3.131, 0.696], [2.668, 1.704, 8.303], [7.995, 9.093, 0.869], [7.509, 2.474, 3.944], [5.426, 7.198, 3.635], [1.624, 2.281, 5.553], [6.227, 9.554, 2.795], [10.094, 7.026, 9.177], [0.072, 0.172, 7.25], [1.177, 2.798, 2.794], [6.078, 4.535, 2.94], [3.233, 6.253, 6.941], [7.312, 3.382, 6.803], [2.005, 4.327, 0.8], [6.283, 5.408, 5.574], [0.549, 6.38, 6.793], [8.316, 0.922, 6.23], [6.238, 0.454, 0.575], [1.349, 9.847, 3.898], [9.142, 4.975, 7.903], [1.915, 1.802, 0.453], [3.919, 9.34, 4.001], [6.752, 4.465, 9.16], [1.143, 4.936, 8.91], [8.693, 2.665, 9.009], [2.115, 7.71, 5.127], [0.013, 8.93, 0.391], [2.696, 10.133, 6.147], [4.821, 3.923, 7.454], [10.39, 7.754, 3.343]], "Si": [[10.495, 5.817, 8.182], [1.982, 6.354, 5.992], [10.374, 9.306, 3.724], [9.595, 6.425, 2.829], [6.069, 3.061, 3.54], [2.539, 9.213, 4.788], [5.976, 2.001, 0.865], [2.162, 5.353, 10.13], [0.102, 7.331, 0.128], [4.556, 9.22, 9.657], [1.141, 2.983, 1.171], [9.238, 10.214, 6.503], [5.411, 8.743, 3.943], [7.974, 3.933, 8.284], [8.893, 2.3, 0.043], [6.472, 9.523, 1.196], [5.789, 4.024, 6.191], [9.399, 9.898, 0.983]], "Ta": [[6.529, 8.636, 7.243], [1.738, 1.028, 6.866], [0.71, 3.757, 4.355]]}}, "structure_relaxed_by_dft": {"cubic_cell_side_angstrom": 10.546, "positions_angstrom": {"Al": [[3.201, 1.451, 9.988], [5.075, 3.991, 9.167], [6.508, 5.93, 3.845], [4.215, 6.619, 8.248], [8.245, 2.424, 5.498]], "O": [[1.685, 6.789, 0.137], [9.793, 6.482, 1.231], [10.309, 5.131, 3.429], [9.276, 0.704, 0.131], [8.075, 6.531, 3.376], [9.735, 10.234, 2.534], [7.469, 2.648, 0.707], [5.606, 9.732, 8.435], [8.383, 9.083, 7.371], [3.709, 10.406, 10.177], [5.501, 8.571, 0.325], [5.277, 3.041, 4.993], [5.906, 7.076, 7.789], [1.898, 5.05, 5.058], [5.388, 2.163, 2.342], [6.01, 9.024, 5.456], [3.682, 8.034, 9.037], [4.831, 2.531, 10.253], [9.553, 9.509, 5.096], [9.777, 3.232, 5.38], [3.787, 5.294, 9.545], [10.14, 3.106, 0.67], [2.629, 1.707, 8.334], [8.014, 9.082, 0.91], [7.519, 2.465, 3.948], [5.35, 7.194, 3.645], [1.651, 2.299, 5.573], [6.219, 9.536, 2.798], [10.093, 7.015, 9.21], [0.08, 0.21, 7.173], [1.14, 2.854, 2.801], [6.115, 4.532, 2.918], [3.218, 6.247, 6.948], [7.317, 3.395, 6.797], [2.021, 4.282, 0.753], [6.3, 5.415, 5.535], [0.528, 6.414, 6.801], [8.238, 0.901, 6.29], [6.242, 0.43, 0.574], [1.326, 9.901, 3.967], [9.144, 4.978, 7.914], [1.914, 1.741, 0.522], [3.889, 9.366, 3.95], [6.76, 4.432, 9.175], [1.159, 4.961, 8.891], [8.728, 2.657, 8.99], [2.117, 7.733, 5.152], [0.03, 8.91, 0.403], [2.748, 10.134, 6.162], [4.831, 3.983, 7.447], [10.405, 7.778, 3.347]], "Si": [[10.493, 5.828, 8.189], [1.965, 6.37, 6.007], [10.371, 9.335, 3.722], [9.567, 6.466, 2.856], [6.085, 3.065, 3.531], [2.541, 9.235, 4.792], [5.997, 1.98, 0.865], [2.178, 5.349, 10.115], [0.125, 7.312, 0.152], [4.562, 9.186, 9.675], [1.146, 2.964, 1.175], [9.217, 10.221, 6.497], [5.375, 8.735, 3.927], [7.982, 3.917, 8.278], [8.908, 2.275, 0.02], [6.484, 9.505, 1.208], [5.797, 4.046, 6.169], [9.419, 9.887, 0.982]], "Ta": [[6.53, 8.695, 7.214], [1.765, 1.027, 6.848], [0.68, 3.78, 4.38]]}}, "run_times": ["a learned potential's quench at 7 K/ps in LAMMPS, 4 melts to a run, 4 runs (399 to 401 atoms): 3,723 to 4,198 s each on 4 vCPUs (AMD EPYC).", "a learned potential's quench of 6 small cells in LAMMPS (77 atoms): 210 s on 4 vCPUs (AMD EPYC).", "r²SCAN relaxation, 6 runs (77 to 82 atoms): 37 to 86 s each on 16 vCPUs (Intel Xeon).", "r²SCAN single point, 6 runs (77 to 82 atoms): 9 to 14 s each on 16 vCPUs (Intel Xeon).", "HSE06 single point, 6 runs (77 to 82 atoms): 19 to 42 s each on 16 vCPUs (AMD EPYC, Intel Xeon)."]}